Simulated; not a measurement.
{"property": "local vibrational modes of a defect", "host": "α-Al₂O₃", "formula": "Al2O3", "defect": "C on a site of O paired with an interstitial H", "symbol": "C_O–H_i", "charge": "+1", "space_group_of_the_host": "R-3c", "series": ["Local modes of an interstitial H paired with another defect, in α-Al₂O₃", "Local modes of C_O–H_i in α-Al₂O₃, by charge", "Local modes of C_O–H_i(+1) across hosts"], "method": "Every value is calculated by DFT, and not measured, in the plane-wave PAW program VASP 6.6.1, and is in the meta-GGA r²SCAN unless it's under another method's name. The cell has 80 sites, on the lattice of r²SCAN in our DFT code, with one mean-value k-point, a cutoff of 500 eV and the PAW files Al, C_GW_new, H_GW and O_GW_new. Its charge has a uniform background, and its forces no correction for that. Each run began with a rough one in PBEsol, from neutral atoms, whose mismatch in charge can set off a BRMIX warning there. The form and spin that it starts from were the lowest at this charge in HSE06, in a search of many sites, shapes and spins in our DFT code, on an earlier build, in which this charge is stable for some Fermi levels. That leaves out states whose carrier spreads into the host's bands. Such a search misses a lower form in about 4% of cases. r²SCAN relaxed that start, and moved each light atom (H#2 and C#1) by ±0.02 Å along three axes. The other force constants began as the perfect supercell's in r²SCAN, with guessed springs for new bonds. Those that a local mode needs were then calculated, by further moves along it, until at least 95% of it lay along calculated moves. That analysis is by our own code. To compare methods, the screened hybrid HSE06 and the GGAs PBEsol and RPBE were each set to relax the defect in that cell, and to move it there along the highest of those modes, up to three (only the highest of a degenerate set), allowing for a small change in their shape. All keep that one lattice. Each method's own would change its values. A stretch's anharmonic levels solve Schrödinger's equation on r²SCAN's curve along that mode alone. That leaves out its coupling to bends, rotation and the neighbours' own motion, which matters most for H between two atoms or in a strong hydrogen bond. There is no dispersion term, spin–orbit coupling, temperature or zero-point expansion of the lattice.", "lab_check": "For modes of H, r²SCAN passed a check against 43 measured lines, mostly stretches, in Si, Ge, III–V and II–VI compounds and oxides. Taking the anharmonic fundamental where one is given, it was 3.3% off on average and 12% at worst, and its changes between defects in one host were 15% off, with the right sign in all 61 that were over 3%. Ten of those stretches have only a harmonic value, which was 5% too high on average. With the same anharmonic shifts, HSE06 was about 4% off (mostly too high), PBEsol 6% (mostly too low) and RPBE 3%. For modes of heavier atoms, r²SCAN passed a check against 45 measured lines in semiconductors, with none in an oxide. It found no mode for one. Its harmonic values of the rest were 2.0% off on average and 9% at worst, and its changes between defects in one host were 8% off, with the right sign in 269 of the 270 that were over 3%. HSE06 was about 2% off, and PBEsol and RPBE 3 to 4% too low. Over both H and heavier atoms, 45 isotope shifts were 4.6% off. Most of the measured lines were read in abstracts, reviews and tables, and no mode in a gap of the host's bands was among them.", "known_error": "In 95 defects in oxides, nitrides and other crystals with wide gaps, a cell of about twice this size changed local modes by 0.5% on average and 2.6% at most, but for one that relaxed otherwise. A 2×2×2 k-mesh changed those of about 120 defects by 0.2% on average and 3% at most. Harder PAW files at 950 eV changed 115 defects' modes by 0.5% on average and 7% at most. Moving every atom changed three defects' by at most 0.2%. A mode near a band's edge can count as local in one cell and not in another, and one can be missed if it's weakly localised, above all in a gap, or if it lies mostly on a displaced neighbour. Under 1,000 cm⁻¹ HSE06's values, which come from its forces, are now and then rough. ", "definitions": "A local mode here lies outside the perfect crystal's phonon bands (over 1% above their top, or in a gap and 2.5% clear of them), and has at least 30% of its kinetic energy on the light atoms and their neighbours. The defect's other atoms may have modes of their own, which are given apart, and only where they were calculated and lie over 2% above the bands. The point group is that of the atoms within about 3 Å of the defect, to 0.05 Å. Modes that it makes degenerate are given as one, at their mean, since the cell's shape and its k-points can split them, and can lower the point group too. Wavenumbers are harmonic unless they're called anharmonic, and are for each element's commonest isotope. Whether a mode shows in infrared absorption or Raman scattering isn't calculated. A light atom's force constants and own wavenumbers are with every other atom held, along its three principal axes, and aren't lines of a spectrum. Its quartiles are those of the wavenumbers among which its kinetic energy along that axis is shared once all atoms move. Inside the host's bands these are rough, since they rest mostly on the perfect crystal's force constants, and are no sharp lines. A small v is a vacancy.", "structure_in_r²SCAN": {"shape": "One C lies 0.41 Å from a 4-fold site of O, with 1 H at 1.08 Å, 1 O at 1.71 Å and 4 Al at 1.98 to 2.23 Å. One H lies between the sites, with 1 C at 1.08 Å, 4 O at 1.87 to 2.19 Å and 2 Al at 1.89 to 1.90 Å. Those two atoms are 1.08 Å apart. Of the host's other atoms, these have drawn apart: O–Al from 1.97 to 2.76 Å.", "point_group": "C1", "atoms_Å": {"C#1": "0.000 0.000 0.000", "H#2": "0.491 -0.933 0.214", "O#3": "-1.025 -0.019 1.367", "Al#4": "1.985 0.128 0.675", "Al#5": "-0.645 -1.400 -1.236", "Al#6": "-0.357 1.662 1.060", "Al#7": "-0.597 1.430 -1.604"}, "largest_force_left_eV/Å": 0.006}, "electrons_in_r²SCAN": {"net_spin_μB": 0, "least_gap_within_one_spin_at_the_k_point_eV": 4.35, "energies_of_other_net_spins_above_it_unrelaxed_eV": {"2 μB": 3.55}}, "top_of_the_host's_phonon_bands_in_r²SCAN": "877 cm⁻¹, from the force constants of a perfect cell of 190 sites. Those lack the long-range field of the longest longitudinal optical waves, which may lie higher, or in a gap. Without that field a gap among the optical bands can also close, and a mode in it then isn't listed.", "local_modes": [{"r²SCAN_wavenumber_cm⁻¹": 3204, "degeneracy": 1, "lies": "265% above the host's phonon bands", "motion": "It mainly stretches C#1–H#2.", "shares_of_its_kinetic_energy": {"H#2": 0.93, "C#1": 0.07}, "moves_for_a_longest_of_1": {"C#1": "-0.04 0.07 -0.01", "H#2": "0.48 -0.85 0.22"}, "changes_of_bonds_with_those_moves": {"C#1–H#2": 1.08, "H#2–Al#5": 0.24}, "direction_of_H#2's_move": "78° from the c axis", "isotopes_in_r²SCAN": [{"change": "D in place of H at H#2", "wavenumber_cm⁻¹": 2349, "shift_cm⁻¹": -855.2, "ratio_of_H's_to_D's": 1.364}, {"change": "¹³C in place of ¹²C at C#1", "wavenumber_cm⁻¹": 3196, "shift_cm⁻¹": -8.7}], "anharmonic_in_r²SCAN": {"fundamental_cm⁻¹": 3083, "change_from_the_harmonic_%": -3.8, "first_overtone_cm⁻¹": 6044, "fundamental_with_D_cm⁻¹": 2284, "ratio_of_H's_to_D's": 1.35, "change_in_C#1–H#2_in_Å_and_energy_in_eV": ["-0.271 2.287", "-0.135 0.422", "0.000 0.000", "0.135 0.250", "0.271 0.791", "0.406 1.427"]}, "by_method_cm⁻¹": {"r²SCAN": 3204, "HSE06": 3218, "PBEsol": 3036, "RPBE": 3110}, "methods'_range_as_%_of_their_mean": 5.8}, {"r²SCAN_wavenumber_cm⁻¹": 1238, "degeneracy": 1, "lies": "41% above the host's phonon bands", "motion": "H#2 moves across its bond to C#1: a bend, or wag.", "shares_of_its_kinetic_energy": {"H#2": 0.93, "Al#4": 0.02, "Al#5": 0.02}, "moves_for_a_longest_of_1": {"H#2": "-0.69 -0.49 -0.54"}, "changes_of_bonds_with_those_moves": {"H#2–Al#4": 0.98, "H#2–Al#5": -0.97}, "direction_of_H#2's_move": "57° from the c axis", "isotopes_in_r²SCAN": [{"change": "D in place of H at H#2", "wavenumber_cm⁻¹": 920, "shift_cm⁻¹": -318.2, "ratio_of_H's_to_D's": 1.346}], "by_method_cm⁻¹": {"r²SCAN": 1238, "HSE06": 1263, "PBEsol": 1246, "RPBE": 1243}, "methods'_range_as_%_of_their_mean": 2.0}, {"r²SCAN_wavenumber_cm⁻¹": 1103, "degeneracy": 1, "lies": "26% above the host's phonon bands", "motion": "H#2 moves across its bond to C#1: a bend, or wag.", "shares_of_its_kinetic_energy": {"H#2": 0.88, "C#1": 0.05, "O#3": 0.04}, "moves_for_a_longest_of_1": {"C#1": "0.01 0.06 -0.03", "H#2": "-0.58 -0.06 0.81", "O#3": "0.04 -0.04 -0.01"}, "changes_of_bonds_with_those_moves": {"H#2–Al#4": 0.31, "H#2–Al#5": 0.27}, "direction_of_H#2's_move": "36° from the c axis", "isotopes_in_r²SCAN": [{"change": "D in place of H at H#2", "no_value": "It then mixes with other modes, or no longer counts as local."}, {"change": "¹³C in place of ¹²C at C#1", "wavenumber_cm⁻¹": 1101, "shift_cm⁻¹": -2.1}, {"change": "¹⁸O in place of ¹⁶O at O#3", "wavenumber_cm⁻¹": 1101, "shift_cm⁻¹": -2.6}], "by_method_cm⁻¹": {"r²SCAN": 1103, "HSE06": 1139, "PBEsol": 1078, "RPBE": 1073}, "methods'_range_as_%_of_their_mean": 6.0}], "light_atoms_in_r²SCAN": [{"atom": "H#2", "neighbours_Å": {"C#1": 1.076, "Al#4": 1.889, "Al#5": 1.9}, "principal_axes": [{"axis": "-0.48 0.85 -0.21", "force_constant_eV/Å²": 35.5, "own_wavenumber_cm⁻¹": 3093, "quartiles_cm⁻¹": [3200, 3200, 3200]}, {"axis": "0.65 0.51 0.56", "force_constant_eV/Å²": 5.34, "own_wavenumber_cm⁻¹": 1200, "quartiles_cm⁻¹": [1240, 1240, 1240]}, {"axis": "-0.58 -0.13 0.80", "force_constant_eV/Å²": 4.11, "own_wavenumber_cm⁻¹": 1053, "quartiles_cm⁻¹": [1100, 1100, 1100]}], "harmonic_zero_point_energy_saved_by_D_meV": 94}, {"atom": "C#1", "neighbours_Å": {"H#2": 1.076, "O#3": 1.709, "Al#5": 1.976, "Al#6": 2.003, "Al#4": 2.1, "Al#7": 2.23}, "principal_axes": [{"axis": "-0.39 0.92 -0.06", "force_constant_eV/Å²": 51.1, "own_wavenumber_cm⁻¹": 1076, "quartiles_cm⁻¹": [540, 690, 830]}, {"axis": "-0.59 -0.30 -0.75", "force_constant_eV/Å²": 25.2, "own_wavenumber_cm⁻¹": 756, "quartiles_cm⁻¹": [640, 810, 880]}, {"axis": "0.70 0.25 -0.66", "force_constant_eV/Å²": 9.98, "own_wavenumber_cm⁻¹": 476, "quartiles_cm⁻¹": [370, 410, 540]}]}], "bonds_by_method_Å": {"C#1–H#2": {"r²SCAN": 1.076, "HSE06": 1.077, "PBEsol": 1.095, "RPBE": 1.085}}, "host_crystal": {"primitive_cell_Å": ["-4.7596 0.0000 0.0000", "2.3798 -4.1219 0.0000", "-2.3798 1.3740 4.3321"], "supercell_matrices": {"80 sites": [[-2, -2, 0], [-2, 0, 0], [0, 0, -2]]}}, "run_times": ["r²SCAN relaxation, force constants and local modes, in VASP, in the small cell (81 atoms): 2,355 s on 16 vCPUs (AMD EPYC).", "HSE06 relaxation and displacements, in VASP, in the small cell (81 atoms): 2,605 s on 16 vCPUs (AMD EPYC).", "PBEsol relaxation and displacements, in VASP, in the small cell (81 atoms): 264 s on 16 vCPUs (AMD EPYC).", "RPBE relaxation and displacements, in VASP, in the small cell (81 atoms): 219 s on 16 vCPUs (AMD EPYC).", "r²SCAN single point at another spin, in VASP, in the small cell (81 atoms): 124 s on 16 vCPUs (AMD EPYC)."]}